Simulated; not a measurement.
{"formula": "HfCrC", "space_group": "P-62m", "property": "magnetic ground state among collinear orders", "method": {"name": "r²SCAN", "program": "dft", "known_error": "On metals of V to Ni other than oxides and halides in our tests, it told rightly whether a magnet has a net moment or is an antiferromagnet in 82 of 96, made strong magnets' net moments 14% too large on average, and gave moments to 13 of 22 that have no magnetic order. Its competing phases and elements may have used one too. Put on one zero, their energies agreed within 0.13 meV per atom in nine of ten, but about one magnetic run in fifty ended in another state."}, "notes": ["The moments are spins alone, and a site's is that within a sphere whose radius is about 0.4 of its atom's shortest bond.", "A label such as C1 counts that element's sites, in the structure's order.", "The values with spin–orbit coupling rest on a further run, with no atom moved and the spins started along c. All the others leave it out.", "Moments that are too large can reverse the polarisation's sign, as they do in iron.", "In our tests r²SCAN made most magnetic metals' net moments too large, a few by over half. A weak moment can be several times too large, and even a large one may not be real."], "caution": "Some of these results are doubtful; see the notes after them.", "values": {"magnetic_order": "ferromagnetic", "kind_of_order_is_decided_in_this_method": true, "net_moment_μB_per_formula_unit": 1.48, "magnetisation_T": 0.49, "site_moments_μB": {"Hf": -0.11, "Cr": 1.52, "C1": -0.12}, "spin_polarisation_at_fermi_level_percent": -10, "with_spin_orbit": {"sizes_of_spin_moments_μB": {"Cr": 1.54}, "net_spin_moment_μB_per_formula_unit": 1.51}, "without_it_on_the_same_k_points": {"sizes_of_spin_moments_μB": {"Cr": 1.54}, "net_spin_moment_μB_per_formula_unit": 1.51}, "list_of_orders": [{"order": "parallel spins", "energy_meV_per_magnetic_atom": 0}, {"order": "spins opposed in none of the Cr–Cr pairs at 2.54 Å, half at 3.21 Å and none at 4.16 Å", "energy_meV_per_magnetic_atom": 50}, {"order": "spins opposed in none of the Cr–Cr pairs at 2.54 Å, all at 3.21 Å and 2/3 at 4.16 Å", "energy_meV_per_magnetic_atom": 56}, {"order": "spins opposed in none of the Cr–Cr pairs at 2.54 Å, none at 3.21 Å and 2/3 at 4.16 Å", "energy_meV_per_magnetic_atom": 68}]}, "structure": {"cell": {"a": 6.16, "c": 3.207}, "sites": [["Hf", "3f", 0.409, 0, 0], ["Cr", "3g", 0.7619, 0, 0.5], ["C", "1a", 0, 0, 0], ["C", "2d", "1/3", "2/3", 0.5]], "relaxed_in": "r²SCAN", "starting_structure": "a guess, made by putting other elements into a known structure and scaling its cell"}, "ground_state": {"method": "r²SCAN", "program": "dft", "energy_above_hull_meV_per_atom": 506}, "notes_on_the_results": {"notes": ["By their coarse meshes of k-points, the list's energies can be several meV off.", "The polarisation is averaged over about 0.1 eV, and is negative since it favours the minority spin.", "This is the lowest state found from 16 collinear starts. The list's distances and energies, per Cr, are from rougher runs with fewer k-points, on the structure relaxed from parallel spins. With the two compared states relaxed and with the full k-points, the best other state of short period lies 54 meV per Cr higher. An order that turns over less often, as with two layers up and two down, lies closer to parallel spins, at +46 meV per Cr with the full k-points, but isn't counted as the best other state. The list leaves out further states, from +109 up."]}}